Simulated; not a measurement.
{"title": "Mg (adatom) + Al (top layer) → Mg (top layer) + Al (adatom), on AlN(11-20)", "sort": "incorporation of an adatom", "process": "epitaxy on AlN from the vapour, or its doping, pretreatment or contamination", "equation": "Mg (adatom) + Al (top layer) → Mg (top layer) + Al (adatom)", "surface": "AlN(11-20): the unreconstructed a-plane. It is clean.", "series": [{"series": "incorporation of an adatom, as the crystal changes (dopant: Mg; its sublattice: cation sites; face: (11-20); cover: none)", "what_changes": "the crystal", "here": "AlN"}, {"series": "incorporation of an adatom, as the face changes (dopant: Mg; its sublattice: cation sites; crystal: AlN; cover: none)", "what_changes": "the face", "here": "(11-20)"}, {"series": "incorporation of an adatom, as the dopant changes (its sublattice: cation sites; crystal: AlN; face: (11-20); cover: none)", "what_changes": "the dopant", "here": "Mg"}], "method": {"slab": "The slab has 5 atomic layers, and was built at the bulk's r²SCAN+rVV10 lattice constants. Its lowest layer is held, as is the underside's ending of H. The top's reconstruction and cover were chosen, and weren't tested against others. For this record DFT relaxed all but the 32 held atoms of the slab's 97 (Al₄₀MgN₄₀H₁₆), in a periodic cell of 10.75 by 9.95 Å at 90° (1.07 nm²) that is 22.5 Å high.", "dft": "Plane-wave PAW DFT in our DFT code, with a cutoff of 510 eV (around which the plane waves fade out), a 2×2 mesh of k-points shifted from Γ by 0.5 and 0.5 of a step, Gaussian smearing of 0.02 eV and a dipole correction. Structures were converged on r²SCAN+rVV10's own forces, to 0.03 eV/Å unless a doubt says otherwise, by our optimiser, in which a learned potential only chooses the next point. Each energy is then a single point with a search for lower electronic states, magnetic ones included. The values in HSE06-D3(BJ), rev-vdW-DF2, RPBE and ωB97M-V are such single points on r²SCAN+rVV10's structures, and not those methods' own minima or saddles. RPBE has no dispersion term, so can put a state that dispersion binds, as it does a large adsorbed molecule, far too high. The values on a finer k-mesh are single points on the same structures. VASP 6.6.1 repeated r²SCAN+rVV10's single points, with its own PAW datasets and a cutoff of 600 eV.", "search": "Where a state's sites or forms were searched, that was done with the potential PET-MAD (PET-MAD-S 1.6, learned from r²SCAN without spin), with D3(BJ) added. DFT relaxed the lowest few, and its lowest is given, passing over any that were seen to have split or swapped atoms. A lower form may exist."}, "known_errors": ["This sort of energy hasn't been checked against measurements.", "On our structures, mostly of non-metals, VASP's single points repeated 133 of r²SCAN+rVV10's barriers to 0.008 eV on average (1% of their mean size), and 159 reaction energies to 0.012 eV (1%). A finer k-mesh moved such values by under 0.01 eV on average (under 1%), and by 0.17 eV at most.", "Energies are electronic ones, extrapolated to no smearing, with no zero-point, thermal or entropy terms and no spin–orbit coupling. They hold for this slab and coverage, and the slab's size wasn't varied for this case."], "values": [{"quantity": "incorporation energy", "definition": "The change in energy as an adatom of Mg and one Al atom of the top layer swap roles, which is negative where that is favoured. Each adatom is in the lowest place that was found near the site, other than those in which it enters the lattice, which can be lower. No path between the two was calculated.", "eV": {"r²SCAN+rVV10": 0.6, "HSE06-D3(BJ)": 0.64, "rev-vdW-DF2": 0.57, "RPBE": 0.52, "ωB97M-V": 0.54, "r²SCAN+rVV10 on a finer k-mesh": 0.6, "r²SCAN+rVV10 in VASP": 0.6}, "agreement": "The slab's 4 methods with dispersion agree on the sign, and span 0.10 eV, or 17% of r²SCAN+rVV10's value. RPBE, without dispersion, has the same sign as r²SCAN+rVV10."}], "states": {"about": "All of these are r²SCAN+rVV10's, unless a key names another method. An atom's number is its place in the cell, and a bonded neighbour is any atom within about 1.3 times the sum of the covalent radii, which at a saddle can be a mere contact. A slab's gap and edges are those of the whole thin slab at its k-points, surface states and underside included, so they aren't the material's own. Those points omit Γ, so they can overstate even the slab's gap, and serve only to compare states. The dipole is the whole cell's, and is positive where its positive end is on top.", "each": [{"state": "Mg as an adatom", "formula": "Al₄₀MgN₄₀H₁₆", "forms_relaxed_by_dft": 5, "bonded_neighbours_Å": {"Mg97": "N12 2.09, Al14 2.82, Al10 3.15, Al30 3.19", "Al10": "N7 1.78, N12 1.83, N24 1.83, Mg97 3.15"}, "bader_charges_e": {"Mg97": 0.73, "Al10": 2.43}, "gap_eV": {"r²SCAN+rVV10": 1.79, "HSE06-D3(BJ)": 2.23}, "band_edges_from_the_vacuum_eV": {"r²SCAN+rVV10": {"highest_filled": -4.32, "lowest_empty": -2.53}, "HSE06-D3(BJ)": {"highest_filled": -4.5, "lowest_empty": -2.27}}, "dipole_e_Å": 0.78, "positions_Å": "N7 4.46 4.36 13.49; Al10 6.10 5.03 13.30; N12 6.28 6.82 13.55; Al14 9.94 7.55 13.54; N24 7.17 4.39 11.95; Al30 7.20 7.46 11.97; Mg97 7.64 7.08 15.11"}, {"state": "Mg in the top layer, and the Al atom that it displaced as an adatom nearby", "formula": "Al₄₀MgN₄₀H₁₆", "forms_relaxed_by_dft": 4, "bonded_neighbours_Å": {"Al97": "N7 1.80, Al9 2.78, Al25 2.99, Al5 3.03", "Mg10": "N12 1.96, N24 2.02, N7 2.11"}, "bader_charges_e": {"Al97": 0.83, "Mg10": 1.7}, "gap_eV": {"r²SCAN+rVV10": 2.25, "HSE06-D3(BJ)": 3.01}, "band_edges_from_the_vacuum_eV": {"r²SCAN+rVV10": {"highest_filled": -5.23, "lowest_empty": -2.98}, "HSE06-D3(BJ)": {"highest_filled": -5.68, "lowest_empty": -2.67}}, "dipole_e_Å": 1.01, "positions_Å": "Al5 4.64 2.49 13.28; N7 4.30 4.26 13.66; Al9 0.71 5.09 13.40; Mg10 6.27 5.01 13.61; N12 6.28 6.97 13.57; N24 7.18 4.36 11.92; Al25 3.56 4.98 11.98; Al97 2.98 4.47 14.87"}]}, "run_times": ["relaxations with the learned potential PET-MAD and D3(BJ), 2 runs (97 atoms): 71 to 199 s each on 8 vCPUs (AMD EPYC, Intel Xeon).", "r²SCAN+rVV10 relaxation in our DFT code, with the learned potential PET-MAD choosing the steps, 9 runs (97 atoms): 23 to 93 s each on 16 vCPUs (AMD EPYC, Intel Xeon).", "r²SCAN+rVV10 single point in our DFT code, with a search for lower electronic states, 11 runs (97 atoms): 70 to 1,128 s each on 16 vCPUs (AMD EPYC, Intel Xeon).", "rev-vdW-DF2 single point in our DFT code, with a search for lower electronic states, 2 runs (97 atoms): 46 to 85 s each on 16 vCPUs (AMD EPYC).", "RPBE single point in our DFT code, with a search for lower electronic states, 2 runs (97 atoms): 49 to 64 s each on 16 vCPUs (AMD EPYC, Intel Xeon).", "HSE06-D3(BJ) single point in our DFT code, with a search for lower electronic states, 2 runs (97 atoms): 743 to 1,212 s each on 16 vCPUs (Intel Xeon).", "ωB97M-V single point in our DFT code, with a search for lower electronic states, 2 runs (97 atoms): 903 to 960 s each on 16 vCPUs (AMD EPYC)."]}